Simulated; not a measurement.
{"formula": "Na2HfGe2O7", "space_group": "P-1", "property": "Bader charges", "method": {"name": "r²SCAN, with Bader's analysis of the density", "program": "our DFT code", "known_error": "In our tests on over 100 crystals, our DFT code's and VASP's mean charges of an element differed by 0.01 e in the median, and by about 0.3 e at most, in perchlorates, where our DFT code's match a calculation with all the electrons."}, "notes": ["A Bader charge is not an oxidation state: in a salt it's usually smaller, and in an alloy it also counts how the atoms share the space.", "Our own script averages the atoms' charges, and gives any maximum of the density on a bond between two like atoms of a non-metal or metalloid to those atoms.", "The values leave out spin–orbit coupling.", "The remaining notes are on the crystal's structure and ground state.", "The gap in r²SCAN is typically 20 to 30% too narrow, by our tests."], "values": {"mean_charges_e": {"Na": 0.89, "Hf": 2.78, "Ge": 2.48, "O": -1.36}, "mean_basin_volumes_Å3": {"Na": 8.9, "Hf": 9.9, "Ge": 7.9, "O": 16.5}}, "structure": {"cell": {"a": 5.617, "b": 6.638, "c": 9.124, "alpha": 70.24, "beta": 89.11, "gamma": 87.36}, "sites": [["Na", "2i", 0.2269, 0.4085, 0.1193], ["Na", "2i", 0.2697, 0.157, 0.5048], ["Hf", "2i", 0.2673, 0.8014, 0.2773], ["Ge", "2i", 0.1988, 0.5521, 0.6644], ["Ge", "2i", 0.2752, 0.8553, 0.8563], ["O", "2i", 0.0459, 0.0206, 0.7521], ["O", "2i", 0.1022, 0.506, 0.3406], ["O", "2i", 0.2165, 0.5935, 0.8494], ["O", "2i", 0.2519, 0.7903, 0.5133], ["O", "2i", 0.2784, 0.7982, 0.0553], ["O", "2i", 0.4041, 0.3496, 0.6697], ["O", "2i", 0.4453, 0.0884, 0.2303]], "relaxed_in": "r²SCAN", "starting_structure": "a guess, made by putting other elements into another crystal's structure, and relaxing or resizing it with learned potentials"}, "ground_state": {"method": "r²SCAN", "program": "our DFT code", "energy_above_hull_meV_per_atom": 0, "magnetic_order": "none"}, "run_times": {"this_property": ["Our DFT code, r²SCAN single point with Bader charges (24 atoms, 144 k-points): 48 s on 16 vCPUs (Intel Xeon)."]}}